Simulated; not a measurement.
{"material": "F-43m InP(110) on P4₂/mnm TiO₂(110)", "family": "junctions of semiconductors and insulators", "design": {"substrate": "TiO2", "film": "InP", "fit": 1}, "method": "One abrupt interface between two stoichiometric slabs in vacuum, at 0 K, with the film strained to the substrate. Indices are on the axes of each space group's standard setting. Each crystal was relaxed beforehand in r²SCAN+rVV10 in VASP. The learned potential PET-MAD ranked its faces and endings, and with D3 chose the arrangement, and but for magnetic metals and some other magnets set the film's thinning and inner displacements and each slab's far face, which DFT holds as they are. r²SCAN+rVV10 in our DFT code (PAW, 480 eV, dipole correction) relaxed up to 6 Å on each side of the interface, and the same atoms of each slab alone, for up to three pairs of endings. The values are those of the pair with the highest work of separation less the cost of its two cuts, which is the potential's less what the bare slabs gain in DFT. Band edges are those of the unstrained bulk crystals in HSE06, plus any spin–orbit shift from r²SCAN in VASP, lined up by the atoms' potentials in each slab's middle, and followed to the interface along any field there.", "check_against_measurements": {"summary": "The valence offsets were compared with published measurements on 103 pairs, whatever face was measured, and the conduction offsets on 40, many of them derived from measured gaps. They were 0.91 and 0.93 eV off (root mean square). Half of the valence offsets were within 0.38 eV, but 19 missed by over 1 eV, and the worst by 3.9 eV. Sorted afterwards, those with a face that is said to be made neutral by a partly filled plane, or with a warning of a field, did no better than predicting no change, and those with a gap of over 6 eV were about 1.2 eV off. The work and the dipole are unchecked. About a fifth of the library was added after this comparison: most of its magnets, ordered alloys and semimetals, every crystal of over 24 atoms, and those with Pr, Nd or a noble gas.", "properties": {"valence offset": {"bar": "missed, with a mean error in a change of 0.92 eV, against a bar of 0.35 and 1.76 for predicting no change", "least_change_taken_as_resolved": "0.95 eV"}, "conduction offset": {"bar": "missed, with a mean error in a change of 0.70 eV, against a bar of 0.35 and 1.42 for predicting no change", "least_change_taken_as_resolved": "0.95 eV"}}}, "known_limit": "Our DFT code often warns that a k-mesh, which is shifted off Γ, lacks the crystal's symmetry. For 107 bulk crystals with that warning, the HSE06 gaps were within 0.1 eV of VASP's. Its effect on the slabs is untested.", "warnings": ["Nothing tests how far the two crystals would react in time, or whether this interface could be grown. Other faces, endings or oxygen contents can give very different values."], "caution": "Some of these results are doubtful; see the notes after them.", "substrate": {"formula": "TiO2", "space_group": "P4_2/mnm", "lattice_lengths_A": [4.587, 4.587, 2.957], "face": "(110)", "cells_in_the_ending": 1, "outer_planes_before_relaxing": "O, Ti₂O₂ at 1.3 Å, O at 2.5 Å", "on_the_relaxed_bare_face": "each element's outermost atom lies at a depth of 0.0 Å for O and 1.1 Å for Ti", "hse06_gap_eV": 3.37, "r2scan_rvv10_gap_without_spin_orbit_coupling_eV": 2.21, "spin_orbit_coupling_included": false, "bare_ionisation_energy_eV": 8.06, "bare_electron_affinity_eV": 4.69}, "film": {"formula": "InP", "space_group": "F-43m", "lattice_lengths_A": [5.886, 5.886, 5.886], "face": "(110)", "cells_in_the_ending": 1, "outer_planes_before_relaxing": "InP, InP at 2.1 Å", "on_the_relaxed_bare_face": "each element's outermost atom lies at a depth of 0.0 Å for P and 0.6 Å for In", "note": "The lattice lengths are the unstrained crystal's, and the bare levels the strained film's.", "hse06_gap_eV": 1.38, "r2scan_rvv10_gap_without_spin_orbit_coupling_eV": 1.06, "spin_orbit_coupling_included": true, "bare_ionisation_energy_eV": 5.66, "bare_electron_affinity_eV": 4.28}, "fit": "3 cells of InP(110) on 4 of TiO₂(110), with [001] along [001], in 76.7 Å² and 210 atoms; the film is strained by +3.9% and +0.5% in the plane and −1.1% along its normal", "values": {"valence_offset_eV": 1.52, "conduction_offset_eV": -0.47, "work_of_separation_J_per_m2": 0.45, "shortest_distance_across_A": 1.61, "interface_dipole_eV": -0.88, "alignment": "straddling (type I), with the lower conduction edge in InP and the higher valence edge in InP"}, "standard_errors": {"valence_offset_eV": 0.06, "conduction_offset_eV": 0.06, "interface_dipole_eV": 0.06}, "definitions": {"valence_offset_eV": "The film's valence edge less the substrate's.", "conduction_offset_eV": "The film's conduction edge less the substrate's.", "work_of_separation_J_per_m2": "The energy to part the interface into two relaxed slabs, with the film still strained.", "shortest_distance_across_A": "The shortest distance between an atom of the substrate and one of the film.", "interface_dipole_eV": "How far joining raises the film's levels against the substrate's, from where a common vacuum level puts them.", "standard_errors": "Rough allowances for tied endings, a field in a slab, charge in r²SCAN's bands or a semimetal's gap on the k-mesh. They aren't statistical, and leave out the method's own error."}, "search": ["the learned potential PET-MAD, with D3's dispersion, relaxed 32 placings, and has a work of separation of 0.78 J/m² for this one", "TiO₂ ends, before relaxing and in one cell of its face, in O, Ti₂O₂ at 1.3 Å, O at 2.5 Å", "InP ends, before relaxing and in one cell of its face, in InP, InP at 2.1 Å"], "other_endings": [], "bonding": "shortest distance across 1.61 Å (P–O, the film's atom first); contacts within 1.17 times their covalent radii and 0.7 Å of both atoms' shortest: P–O 1.3 per nm² at 1.61 Å, In–O 1.3 per nm² at 2.13 Å, P–Ti 2.6 per nm² at 3.02 Å", "structure": {"cell_A": [[5.915, 0.0, 0.0], [0.0, 12.975, 0.0], [0.0, 0.0, 56.0]], "symbols": "O Ti Ti O O O O Ti Ti O O O O Ti Ti O O O O Ti Ti O O O O Ti Ti O O O O Ti Ti O O O O Ti Ti O O O O Ti Ti O O O O Ti Ti O O O O Ti Ti O O O O Ti Ti O O O O Ti Ti O O O O Ti Ti O O O O Ti Ti O O O O Ti Ti O O O O Ti Ti O O O O Ti Ti O O O O Ti Ti O O O O Ti Ti O O O O Ti Ti O O O O Ti Ti O O O O Ti Ti O O O O Ti Ti O O O O Ti Ti O O O In P In P In P In P In P In P In P In P In P In P In P In P In P In P In P In P In P In P In P In P In P In P In P In P In P In P In P In P In P In P In P In P In P", "substrate_atoms": 144, "positions_from_the_learned_potential_A": [[0.01, 12.97, 7.42], [0.0, 3.24, 8.87], [1.5, 0.0, 8.48], [1.48, 2.03, 8.54], [1.48, 4.46, 8.55], [0.0, 0.0, 9.95], [0.0, 3.24, 10.67], [0.01, 12.97, 11.81], [1.48, 3.24, 12.03], [1.48, 5.19, 11.92], [1.48, 1.3, 11.92], [0.0, 3.24, 13.2], [0.0, 0.0, 13.91], [0.0, 3.24, 15.18], [1.48, 0.0, 15.18], [1.48, 1.97, 15.18], [1.48, 4.51, 15.18], [0.0, 0.0, 16.45], [0.0, 3.24, 17.15], [0.0, 0.0, 18.42], [1.48, 3.24, 18.42], [1.48, 5.22, 18.42], [1.48, 1.27, 18.42], [0.0, 3.24, 19.69], [0.0, 0.0, 20.39], [0.01, 3.28, 21.6], [1.5, 0.04, 21.59], [1.47, 1.97, 21.69], [1.48, 4.51, 21.69], [0.0, 0.06, 22.91], [0.0, 3.24, 23.71], [5.91, 0.01, 24.69], [1.36, 3.24, 25.12], [1.48, 5.25, 25.12], [1.48, 1.22, 25.13], [5.9, 3.24, 26.23], [0.01, 6.48, 7.42], [0.0, 9.73, 8.87], [1.5, 6.49, 8.48], [1.48, 8.51, 8.54], [1.48, 10.95, 8.55], [0.0, 6.49, 9.95], [0.0, 9.73, 10.67], [0.01, 6.49, 11.81], [1.48, 9.73, 12.03], [1.48, 11.67, 11.92], [1.48, 7.79, 11.92], [0.0, 9.73, 13.2], [0.0, 6.49, 13.91], [0.0, 9.73, 15.18], [1.48, 6.49, 15.18], [1.48, 8.46, 15.18], [1.48, 11.0, 15.18], [0.0, 6.49, 16.45], [0.0, 9.73, 17.15], [0.0, 6.49, 18.42], [1.48, 9.73, 18.42], [1.48, 11.71, 18.42], [1.48, 7.76, 18.42], [0.0, 9.73, 19.69], [0.0, 6.49, 20.39], [0.01, 9.77, 21.66], [1.5, 6.55, 21.58], [1.47, 8.44, 21.64], [1.47, 11.03, 21.65], [0.0, 6.42, 22.91], [0.03, 9.72, 23.58], [5.91, 6.46, 24.69], [1.43, 9.73, 25.07], [1.42, 11.73, 24.99], [1.42, 7.72, 24.99], [5.82, 9.73, 26.13], [2.97, 12.97, 7.42], [2.96, 3.24, 8.87], [4.45, 0.0, 8.48], [4.44, 2.03, 8.54], [4.44, 4.46, 8.55], [2.96, 0.0, 9.95], [2.96, 3.24, 10.67], [2.97, 12.97, 11.81], [4.44, 3.24, 12.03], [4.44, 5.19, 11.92], [4.44, 1.3, 11.92], [2.96, 3.24, 13.2], [2.96, 0.0, 13.91], [2.96, 3.24, 15.18], [4.44, 0.0, 15.18], [4.44, 1.97, 15.18], [4.44, 4.51, 15.18], [2.96, 0.0, 16.45], [2.96, 3.24, 17.15], [2.96, 0.0, 18.42], [4.44, 3.24, 18.42], [4.44, 5.22, 18.42], [4.44, 1.27, 18.42], [2.96, 3.24, 19.69], [2.96, 0.0, 20.39], [2.96, 3.28, 21.7], [4.43, 0.05, 21.57], [4.44, 1.97, 21.69], [4.44, 4.52, 21.69], [2.94, 0.03, 22.97], [2.97, 3.24, 23.73], [2.94, 12.92, 24.84], [4.46, 3.24, 24.86], [4.44, 5.25, 25.15], [4.44, 1.23, 25.15], [2.96, 3.24, 26.36], [2.97, 6.48, 7.42], [2.96, 9.73, 8.87], [4.45, 6.49, 8.48], [4.44, 8.51, 8.54], [4.44, 10.95, 8.55], [2.96, 6.49, 9.95], [2.96, 9.73, 10.67], [2.97, 6.49, 11.81], [4.44, 9.73, 12.03], [4.44, 11.67, 11.92], [4.44, 7.79, 11.92], [2.96, 9.73, 13.2], [2.96, 6.49, 13.91], [2.96, 9.73, 15.18], [4.44, 6.49, 15.18], [4.44, 8.46, 15.18], [4.44, 11.0, 15.18], [2.96, 6.49, 16.45], [2.96, 9.73, 17.15], [2.96, 6.49, 18.42], [4.44, 9.73, 18.42], [4.44, 11.71, 18.42], [4.44, 7.76, 18.42], [2.96, 9.73, 19.69], [2.96, 6.49, 20.39], [2.96, 9.78, 21.63], [4.43, 6.55, 21.58], [4.43, 8.44, 21.67], [4.43, 11.03, 21.68], [2.95, 6.47, 22.97], [2.89, 9.72, 23.56], [2.94, 6.54, 24.84], [4.37, 9.73, 24.71], [4.47, 11.72, 24.86], [4.47, 7.73, 24.87], [2.98, 9.73, 26.02], [4.48, 5.41, 47.96], [3.29, 7.57, 48.58], [1.92, 7.57, 46.41], [0.5, 5.4, 46.33], [4.87, 5.4, 44.25], [3.43, 7.56, 44.3], [1.93, 7.56, 42.22], [0.5, 5.4, 42.22], [4.89, 5.4, 40.17], [3.46, 7.56, 40.16], [1.93, 7.56, 38.11], [0.5, 5.4, 38.11], [4.89, 5.4, 36.05], [3.46, 7.56, 36.05], [1.93, 7.56, 33.99], [0.5, 5.4, 33.99], [4.84, 5.44, 32.0], [3.43, 7.59, 31.91], [1.97, 7.6, 29.79], [0.54, 5.43, 29.98], [4.67, 5.42, 28.27], [3.39, 7.44, 27.68], [4.48, 9.73, 47.96], [3.29, 11.89, 48.58], [1.92, 11.89, 46.41], [0.5, 9.73, 46.33], [4.87, 9.73, 44.25], [3.43, 11.89, 44.3], [1.93, 11.89, 42.22], [0.5, 9.72, 42.22], [4.89, 9.72, 40.17], [3.46, 11.89, 40.16], [1.93, 11.89, 38.11], [0.5, 9.72, 38.11], [4.89, 9.72, 36.05], [3.46, 11.89, 36.05], [1.93, 11.89, 33.99], [0.5, 9.72, 33.99], [4.93, 9.73, 31.91], [3.43, 11.86, 31.91], [1.96, 11.87, 29.79], [0.5, 9.73, 29.81], [4.65, 9.73, 27.93], [3.39, 12.02, 27.68], [4.48, 1.08, 47.96], [3.29, 3.24, 48.58], [1.92, 3.24, 46.41], [0.5, 1.08, 46.33], [4.87, 1.08, 44.25], [3.43, 3.24, 44.3], [1.93, 3.24, 42.22], [0.5, 1.07, 42.22], [4.89, 1.07, 40.17], [3.46, 3.24, 40.16], [1.93, 3.24, 38.11], [0.5, 1.07, 38.11], [4.89, 1.07, 36.05], [3.46, 3.24, 36.05], [1.93, 3.24, 33.99], [0.5, 1.07, 33.99], [4.84, 1.05, 32.0], [3.45, 3.24, 31.91], [1.81, 3.24, 29.94], [0.54, 1.06, 29.99], [4.67, 1.06, 28.28], [3.42, 3.24, 27.93]], "relaxed_positions_A": [[0.01, 12.97, 7.42], [0.0, 3.24, 8.87], [1.5, 0.0, 8.48], [1.48, 2.03, 8.54], [1.48, 4.46, 8.55], [0.0, 0.0, 9.95], [0.0, 3.24, 10.67], [0.01, 12.97, 11.81], [1.48, 3.24, 12.03], [1.48, 5.19, 11.92], [1.48, 1.3, 11.92], [0.0, 3.24, 13.2], [0.0, 0.0, 13.91], [0.0, 3.24, 15.18], [1.48, 0.0, 15.18], [1.48, 1.97, 15.18], [1.48, 4.51, 15.18], [0.0, 0.0, 16.45], [0.0, 3.24, 17.15], [0.0, 0.0, 18.42], [1.48, 3.24, 18.42], [1.48, 5.22, 18.42], [1.48, 1.27, 18.42], [0.0, 3.24, 19.69], [0.0, 0.0, 20.39], [0.0, 3.25, 21.62], [1.49, -0.0, 21.61], [1.48, 1.97, 21.7], [1.48, 4.51, 21.7], [0.01, 0.06, 22.95], [0.0, 3.24, 23.74], [5.91, 0.0, 24.73], [1.36, 3.24, 25.15], [1.48, 5.24, 25.15], [1.48, 1.24, 25.15], [5.9, 3.24, 26.28], [0.01, 6.48, 7.42], [0.0, 9.73, 8.87], [1.5, 6.49, 8.48], [1.48, 8.51, 8.54], [1.48, 10.95, 8.55], [0.0, 6.49, 9.95], [0.0, 9.73, 10.67], [0.01, 6.49, 11.81], [1.48, 9.73, 12.03], [1.48, 11.67, 11.92], [1.48, 7.79, 11.92], [0.0, 9.73, 13.2], [0.0, 6.49, 13.91], [0.0, 9.73, 15.18], [1.48, 6.49, 15.18], [1.48, 8.46, 15.18], [1.48, 11.0, 15.18], [0.0, 6.49, 16.45], [0.0, 9.73, 17.15], [0.0, 6.49, 18.42], [1.48, 9.73, 18.42], [1.48, 11.71, 18.42], [1.48, 7.76, 18.42], [0.0, 9.73, 19.69], [0.0, 6.49, 20.39], [0.0, 9.73, 21.68], [1.49, 6.49, 21.61], [1.48, 8.44, 21.65], [1.48, 11.02, 21.66], [0.01, 6.42, 22.95], [0.04, 9.73, 23.61], [5.91, 6.48, 24.73], [1.44, 9.73, 25.09], [1.43, 11.74, 25.03], [1.43, 7.72, 25.03], [5.83, 9.73, 26.17], [2.97, 12.97, 7.42], [2.96, 3.24, 8.87], [4.45, 0.0, 8.48], [4.44, 2.03, 8.54], [4.44, 4.46, 8.55], [2.96, 0.0, 9.95], [2.96, 3.24, 10.67], [2.97, 12.97, 11.81], [4.44, 3.24, 12.03], [4.44, 5.19, 11.92], [4.44, 1.3, 11.92], [2.96, 3.24, 13.2], [2.96, 0.0, 13.91], [2.96, 3.24, 15.18], [4.44, 0.0, 15.18], [4.44, 1.97, 15.18], [4.44, 4.51, 15.18], [2.96, 0.0, 16.45], [2.96, 3.24, 17.15], [2.96, 0.0, 18.42], [4.44, 3.24, 18.42], [4.44, 5.22, 18.42], [4.44, 1.27, 18.42], [2.96, 3.24, 19.69], [2.96, 0.0, 20.39], [2.96, 3.25, 21.7], [4.43, -0.0, 21.61], [4.44, 1.97, 21.7], [4.44, 4.52, 21.7], [2.95, 0.02, 23.0], [2.98, 3.24, 23.77], [2.94, 12.94, 24.85], [4.46, 3.24, 24.9], [4.44, 5.25, 25.23], [4.44, 1.23, 25.23], [2.95, 3.24, 26.43], [2.97, 6.48, 7.42], [2.96, 9.73, 8.87], [4.45, 6.49, 8.48], [4.44, 8.51, 8.54], [4.44, 10.95, 8.55], [2.96, 6.49, 9.95], [2.96, 9.73, 10.67], [2.97, 6.49, 11.81], [4.44, 9.73, 12.03], [4.44, 11.67, 11.92], [4.44, 7.79, 11.92], [2.96, 9.73, 13.2], [2.96, 6.49, 13.91], [2.96, 9.73, 15.18], [4.44, 6.49, 15.18], [4.44, 8.46, 15.18], [4.44, 11.0, 15.18], [2.96, 6.49, 16.45], [2.96, 9.73, 17.15], [2.96, 6.49, 18.42], [4.44, 9.73, 18.42], [4.44, 11.71, 18.42], [4.44, 7.76, 18.42], [2.96, 9.73, 19.69], [2.96, 6.49, 20.39], [2.94, 9.73, 21.64], [4.42, 6.5, 21.61], [4.43, 8.44, 21.68], [4.43, 11.02, 21.68], [2.95, 6.46, 23.0], [2.9, 9.73, 23.59], [2.94, 6.52, 24.85], [4.38, 9.73, 24.72], [4.47, 11.72, 24.9], [4.47, 7.74, 24.9], [2.99, 9.73, 26.06], [4.49, 5.41, 47.98], [3.3, 7.57, 48.6], [1.93, 7.57, 46.43], [0.51, 5.41, 46.35], [4.88, 5.41, 44.27], [3.44, 7.57, 44.32], [1.94, 7.57, 42.24], [0.51, 5.4, 42.24], [4.9, 5.4, 40.18], [3.47, 7.57, 40.18], [1.94, 7.57, 38.13], [0.51, 5.4, 38.13], [4.9, 5.4, 36.07], [3.47, 7.57, 36.07], [1.94, 7.57, 34.01], [0.51, 5.4, 34.01], [4.85, 5.44, 32.0], [3.45, 7.6, 31.94], [1.98, 7.6, 29.81], [0.54, 5.44, 29.99], [4.68, 5.43, 28.25], [3.36, 7.44, 27.69], [4.49, 9.74, 47.98], [3.3, 11.9, 48.6], [1.93, 11.9, 46.43], [0.51, 9.73, 46.35], [4.88, 9.73, 44.27], [3.44, 11.9, 44.32], [1.94, 11.89, 42.24], [0.51, 9.73, 42.24], [4.9, 9.73, 40.18], [3.47, 11.89, 40.18], [1.94, 11.89, 38.13], [0.51, 9.73, 38.13], [4.9, 9.73, 36.07], [3.47, 11.89, 36.07], [1.94, 11.89, 34.01], [0.51, 9.73, 34.01], [4.94, 9.73, 31.92], [3.44, 11.86, 31.94], [1.98, 11.86, 29.81], [0.49, 9.73, 29.82], [4.61, 9.73, 27.91], [3.36, 12.02, 27.69], [4.49, 1.09, 47.98], [3.3, 3.25, 48.6], [1.93, 3.25, 46.43], [0.51, 1.08, 46.35], [4.88, 1.08, 44.27], [3.44, 3.25, 44.32], [1.94, 3.24, 42.24], [0.51, 1.08, 42.24], [4.9, 1.08, 40.18], [3.47, 3.24, 40.18], [1.94, 3.24, 38.13], [0.51, 1.08, 38.13], [4.9, 1.08, 36.07], [3.47, 3.24, 36.07], [1.94, 3.24, 34.01], [0.51, 1.08, 34.01], [4.85, 1.05, 32.0], [3.46, 3.24, 31.92], [1.8, 3.24, 29.94], [0.54, 1.05, 29.99], [4.68, 1.05, 28.25], [3.44, 3.24, 27.96]], "largest_force_eV_per_A": 0.033}, "notes_on_the_results": {"warnings": ["The slab of TiO₂ carries a field, by which its levels are put 0.37 eV lower at the interface than in its middle. The values are less sure for that.", "The joined cell has next to no gap in r²SCAN, so the offsets depend on how the states there are filled."]}, "run_times": ["structure search with the learned potential PET-MAD and D3 (210 atoms): 440 s on 16 vCPUs (AMD EPYC).", "r²SCAN+rVV10 potentials and edges of a bulk crystal in our DFT code, 2 runs (2 to 6 atoms): 4 to 13 s each on 16 vCPUs (AMD EPYC, Intel Xeon).", "HSE06 band edges of a bulk crystal in our DFT code, 2 runs (2 to 6 atoms): 6 to 19 s each on 16 vCPUs (AMD EPYC, Intel Xeon).", "r²SCAN+rVV10 relaxation of a slab in our DFT code, 3 runs (66 to 210 atoms): 73 to 2,345 s each on 16 vCPUs (AMD EPYC, Intel Xeon).", "r²SCAN+rVV10 single point of a slab in our DFT code, 3 runs (66 to 210 atoms): 40 to 263 s each on 16 vCPUs (AMD EPYC, Intel Xeon)."]}